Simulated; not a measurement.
{"property": "how strain changes a point defect's energies", "host": "zircon-type HfSiO4", "formula": "HfSiO4", "defect": "Y on a site of Hf paired with an interstitial H", "symbol": "Y_Hf–H_i", "method": "Plane-wave PAW DFT, in a supercell of 180 sites with one k-point away from Γ, Gaussian smearing of 0.01 eV and no symmetry, at 0 K and without vibrations, dispersion or spin–orbit coupling. Each charge starts from its own lowest site, structure and spin, which a search of many sites, rebonded shapes and random moves had found in r²SCAN and HSE06, without strain and with an older build. HSE06 relaxed the atoms to 0.005 eV/Å without strain, and to 0.01 at each strain of the series. DD-r²SCAN, r²SCAN and HSEsol each moved the atoms again, without strain. Each method has its own lattice and elastic constants, and its cutoff's middle is 510 eV in HSE06, 570 eV in DD-r²SCAN, 570 eV in r²SCAN and 570 eV in HSEsol. DD-r²SCAN is a dielectric-dependent global hybrid on r²SCAN, whose 26.9% of exact exchange is the inverse of r²SCAN's optical permittivity. Each relaxed cell was searched for lower electronic states, with an open shell's net spin held. A strained one starts from the unstrained structure and magnetic order, so another form may come lower under strain. Dipoles come from the stress less the perfect supercell's, averaged over the defect's own symmetry. Charged formation energies have Kumagai and Oba's correction, with r²SCAN's static permittivity and its slope in the strain. Their dipoles take the band edge's own slope, in place of the program's estimated offset.", "known_error": "Against measurements, and as a share of their mean size, HSE06 missed the volumes of 12 dopants in Si, Ge, GaAs and diamond by 20% on average, the pressure shifts of 16 levels in Si, Ge, GaAs and InP by 19%, and the traceless dipoles of 6 defects in Si and diamond by 26%, with every clear sign right. Most of those levels' shifts are largely the band's own. No other host was checked, and so no oxide or nitride.", "definitions": "Strain and stress are positive in tension. The conventional cell's a lies along x and its b in the plane of x and y, and tensors are listed as xx, yy, zz, yz, xz and xy. The elastic dipole is minus the formation energy's slope in the strain, with the atoms' chemical potentials fixed. The relaxation volume is that energy's slope in the pressure, where 1 Å³ is 6.24 meV/GPa. It's the crystal's change of volume at a fixed number of sites. An atom's listed neighbours are only its nearest, and may leave out bonds that are over about a tenth longer. A charged defect's values depend on where its electrons go, and have the Fermi level tied to the valence band's top unless they name the conduction band. Where a strain splits either edge, dipoles and slopes take its mean, while the series takes the highest valence state and the lowest conduction one. Under biaxial strain the crystal is a film on the named plane with a free face, and under uniaxial stress a bar along the named direction with free sides, both by linear elasticity. Slopes are for the printed orientation under each equivalent plane or direction. The series takes at each sign the one that lowers the energy most, as if the defect could turn. Each charge is oriented and turned by itself, so the difference of two charges' printed slopes needn't be a level's. The values hold only for the printed form and its copies under the host's symmetry. Any form on an unlike site or along an unlike bond wasn't strained, though it can lie close in energy and have slopes of the other sign.", "notes": ["At the charge -2: In the search this pair lay above its separated parts at every Fermi level, so it isn't bound, and would last only while they can't move.", "All the methods share a supercell and k-point that needn't have the host's symmetry. Where an unpaired electron has nearly equal orbitals to choose from, that can pick one or turn the dipole.", "r²SCAN has no value for the charge +1, since a carrier spread over the supercell."], "host_crystal": {"space_group": "I4_1/amd", "a_b_c_Å": {"HSE06": [6.591, 6.591, 5.958], "DD-r²SCAN": [6.552, 6.552, 5.937], "r²SCAN": [6.581, 6.581, 5.971], "HSEsol": [6.547, 6.547, 5.927]}, "volume_per_atom_Å3": {"HSE06": 10.78, "DD-r²SCAN": 10.62, "r²SCAN": 10.78, "HSEsol": 10.58}, "bulk_modulus_GPa": {"HSE06": 231, "DD-r²SCAN": 248, "r²SCAN": 235, "HSEsol": 244}, "elastic_constants_in_HSE06_GPa": {"C11": 438, "C12": 66, "C13": 155, "C33": 507, "C44": 116, "C66": 53}, "band_gap_eV": {"HSE06": 7.24, "DD-r²SCAN": 8.67, "r²SCAN": 5.99, "HSEsol": 7.25}, "gap_under_pressure_meV_per_GPa": {"HSE06": 24.6, "DD-r²SCAN": 24.3, "r²SCAN": 24.8, "HSEsol": 22.5}, "dipole_to_add_per_unit_charge_for_the_conduction_band_in_HSE06_eV": [5.8, 5.8, 5.3, 0.0, 0.0, 0.0]}, "states": [{"charge": 1, "net_spin_μB": 1, "structure_in_HSE06": {"point_group_within_0.04_Å": "1", "in_words": "One Y has 7 O at 2.15 to 2.35 Å, 1 O at 2.62 Å and 1 Si at 2.94 Å, and lies 0.16 Å from a site of Hf, which in the perfect crystal has 8 neighbours at a mean 2.19 Å. One H lies between the sites, with 1 O at 0.98 Å. The host's other largest moves are O by 0.39 Å and O by 0.31 Å. The largest moments, in μB, are 0.56 on O and 0.25 on O.", "nearest_atoms_Å": ["H -1.05 0.70 0.34", "Y 1.06 -0.70 -0.34", "O -1.16 -0.28 0.32", "O 3.15 -0.63 0.12", "O 0.92 -2.84 -0.66", "O 0.90 1.53 -0.61", "O 2.19 -0.65 -2.29", "O 0.91 -1.83 1.69", "O -0.33 -0.63 -2.23", "O 1.06 0.70 1.89", "Si 0.91 -0.64 -3.27", "O 2.09 2.56 3.10"]}, "Bader_charges_and_volumes_in_HSE06": "Y +2.32 e and 11.1 Å³; H +0.64 e and 1.3 Å³; the perfect host's Hf +2.85 e and 9.4 Å³; the perfect host's O -1.54 e and 13.1 Å³; the perfect host's Si +3.30 e and 2.8 Å³", "elastic_dipole_eV": {"HSE06": [16.7, 12.9, 16.7, -0.6, 0.0, -2.0], "DD-r²SCAN": [16.5, 17.6, 16.9, 0.5, -0.2, -1.5], "HSEsol": [16.8, 12.4, 16.1, -0.9, 0.0, -2.1]}, "relaxation_volume_Å3": {"HSE06": 10.5, "DD-r²SCAN": 11.0, "HSEsol": 9.8}, "relaxation_volume_with_the_Fermi_level_at_the_conduction_band_Å3": {"HSE06": 14.5, "DD-r²SCAN": 14.9, "HSEsol": 13.4}, "slopes_of_the_formation_energy": {"meV_per_%_of_biaxial_strain": {"(0 0 1)": {"HSE06": -194, "DD-r²SCAN": -238, "HSEsol": -193}}, "meV_per_%_of_strain_under_uniaxial_stress": {"[1 0 0]": {"HSE06": -112, "DD-r²SCAN": -107, "HSEsol": -115}, "[0 1 0]": {"HSE06": -73, "DD-r²SCAN": -119, "HSEsol": -68}}}}, {"charge": 0, "net_spin_μB": 0, "structure_in_HSE06": {"point_group_within_0.1_Å": "1", "in_words": "One Y has 8 O at 2.15 to 2.39 Å, 1 H at 2.54 Å and 2 Si at 2.99 to 3.01 Å, and lies on a site of Hf, which in the perfect crystal has 8 neighbours at a mean 2.19 Å. One H lies between the sites, with 1 O at 0.98 Å. The host's other largest moves are O by 0.34 Å.", "nearest_atoms_Å": ["H -1.04 0.65 0.32", "Y 1.04 -0.65 -0.31", "O -1.23 -0.31 0.22", "O 3.16 -0.62 0.08", "O 0.91 -2.81 -0.69", "O 0.90 1.55 -0.70", "O 2.19 -0.63 -2.31", "O 0.91 -1.87 1.69", "O 0.93 0.64 1.69", "O -0.34 -0.61 -2.27", "Si 0.91 -0.61 -3.30", "Si 0.92 -0.61 2.70"]}, "Bader_charges_and_volumes_in_HSE06": "Y +2.31 e and 11.0 Å³; H +0.64 e and 1.4 Å³", "elastic_dipole_eV": {"HSE06": [15.9, 11.6, 14.6, 0.2, 0.6, -0.9], "DD-r²SCAN": [16.9, 12.7, 15.1, 0.2, 0.6, -1.0], "r²SCAN": [16.4, 12.2, 14.7, 0.2, 0.6, -1.0], "HSEsol": [15.8, 11.7, 14.2, 0.1, 0.6, -1.0]}, "relaxation_volume_Å3": {"HSE06": 9.7, "DD-r²SCAN": 9.6, "r²SCAN": 9.8, "HSEsol": 9.1}, "slopes_of_the_formation_energy": {"meV_per_%_of_biaxial_strain": {"(0 0 1)": {"HSE06": -186, "DD-r²SCAN": -203, "r²SCAN": -194, "HSEsol": -189}}, "meV_per_%_of_strain_under_uniaxial_stress": {"[1 0 0]": {"HSE06": -111, "DD-r²SCAN": -119, "r²SCAN": -114, "HSEsol": -111}, "[0 1 0]": {"HSE06": -66, "DD-r²SCAN": -74, "r²SCAN": -71, "HSEsol": -68}}}}, {"charge": -2, "net_spin_μB": 0, "structure_in_HSE06": {"point_group_within_0.1_Å": "m", "in_words": "One Y has 8 O at 2.22 to 2.41 Å and 2 Si at 2.95 to 3.01 Å, and lies on a site of Hf, which in the perfect crystal has 8 neighbours at a mean 2.19 Å. One H lies between the sites, with 2 Si at 1.61 to 1.68 Å.", "nearest_atoms_Å": ["H 0.00 -0.81 1.09", "Y 0.00 0.81 -1.09", "Si 0.00 0.61 1.85", "Si 0.00 -2.36 0.45", "O 0.01 -1.40 -0.87", "O 1.31 0.96 0.92", "O -1.31 0.96 0.92", "O 0.00 3.00 -0.72", "O -2.19 0.80 -1.49", "O 2.19 0.80 -1.49", "O 0.00 2.06 -3.10", "O 0.00 -0.46 -3.14", "Si 0.00 0.81 -4.11"]}, "Bader_charges_and_volumes_in_HSE06": "Y +2.32 e and 11.1 Å³; H -0.73 e and 5.8 Å³", "elastic_dipole_eV": {"HSE06": [18.3, 12.9, 24.6, -4.6, 0.0, 0.0], "DD-r²SCAN": [19.3, 13.7, 25.5, -4.6, 0.0, 0.0], "r²SCAN": [18.8, 13.4, 24.8, -4.5, 0.0, 0.0], "HSEsol": [18.3, 13.1, 24.5, -4.4, 0.0, 0.0]}, "relaxation_volume_Å3": {"HSE06": 12.2, "DD-r²SCAN": 12.0, "r²SCAN": 12.3, "HSEsol": 11.6}, "relaxation_volume_with_the_Fermi_level_at_the_conduction_band_Å3": {"HSE06": 4.3, "DD-r²SCAN": 4.2, "r²SCAN": 4.4, "HSEsol": 4.4}, "slopes_of_the_formation_energy": {"meV_per_%_of_biaxial_strain": {"(0 0 1)": {"HSE06": -162, "DD-r²SCAN": -174, "r²SCAN": -167, "HSEsol": -164}}, "meV_per_%_of_strain_under_uniaxial_stress": {"[1 0 0]": {"HSE06": -105, "DD-r²SCAN": -112, "r²SCAN": -107, "HSEsol": -105}, "[0 1 0]": {"HSE06": -49, "DD-r²SCAN": -53, "r²SCAN": -52, "HSEsol": -50}}}}], "levels": [{"transition": "(+1/0)", "notes": ["In HSEsol it lies outside the gap."], "above_the_valence_band_eV": {"HSE06": 0.03, "DD-r²SCAN": 0.7, "HSEsol": -0.01}, "growth_of_its_distance_from_the_valence_band_meV_per_GPa": {"HSE06": -5, "DD-r²SCAN": -9, "HSEsol": -4}, "growth_of_its_distance_from_the_conduction_band_meV_per_GPa": {"HSE06": 30, "DD-r²SCAN": 33, "HSEsol": 27}}, {"transition": "(0/-2)", "above_the_valence_band_eV": {"HSE06": 5.14, "DD-r²SCAN": 5.97, "r²SCAN": 4.23, "HSEsol": 5.19}, "growth_of_its_distance_from_the_valence_band_meV_per_GPa": {"HSE06": 8, "DD-r²SCAN": 7, "r²SCAN": 8, "HSEsol": 8}, "growth_of_its_distance_from_the_conduction_band_meV_per_GPa": {"HSE06": 17, "DD-r²SCAN": 17, "r²SCAN": 17, "HSEsol": 15}}], "agreement_of_the_methods": "Each of the defect's volumes and slopes has 3 to 4 methods. Of the 18 that aren't close to zero, they agree on every sign, and their range is a median 8% of the largest size. They agree on the order of the charges' volumes.", "series_in_HSE06": {"hydrostatic_pressure": {"volume_change_%": [-1.5, 0.0, 1.5], "pressure_GPa": [3.61, 0.0, -3.33], "band_gap_eV": [7.323, 7.238, 7.152], "charge_+1": {"change_in_formation_energy_meV": [228, 0, -226], "the_same_at_the_conduction_band_meV": [312, 0, -312], "mean_distance_from_Y_to_its_7_nearest_O_Å": [2.251, 2.265, 2.279], "mean_distance_from_H_to_its_1_nearest_O_Å": [0.987, 0.985, 0.983]}, "charge_0": {"change_in_formation_energy_meV": [210, 0, -208], "mean_distance_from_Y_to_its_8_nearest_O_Å": [2.283, 2.297, 2.31], "mean_distance_from_H_to_its_1_nearest_O_Å": [0.985, 0.984, 0.982]}, "charge_-2": {"change_in_formation_energy_meV": [262, 0, -266], "mean_distance_from_Y_to_its_8_nearest_O_Å": [2.295, 2.308, 2.321], "mean_distance_from_H_to_its_2_nearest_Si_Å": [1.639, 1.646, 1.654]}, "(+1/0)_above_the_valence_band_eV": [0.014, 0.032, 0.049], "(0/-2)_above_the_valence_band_eV": [5.169, 5.114]}, "biaxial_strain_on_(0 0 1)": {"strain_%": [-2.0, -1.0, 0.0, 1.0, 2.0], "stress_GPa": [-9.11, -4.33, 0.0, 3.88, 7.31], "volume_change_per_unit_strain": 1.39, "band_gap_eV": [7.374, 7.32, 7.238, 7.15, 7.062], "rise_of_the_valence_top_beyond_its_mean_slope_meV": [-2, 1, 0, 5, 11], "charge_+1": {"change_in_formation_energy_meV": [396, 198, 0, -188, -381], "the_same_at_the_conduction_band_meV": [532, 279, 0, -276, -557], "mean_distance_from_Y_to_its_7_nearest_O_Å": [2.239, 2.252, 2.265, 2.281, 2.297], "mean_distance_from_H_to_its_1_nearest_O_Å": [0.991, 0.987, 0.985, 0.983, 0.981]}, "charge_0": {"change_in_formation_energy_meV": [390, 191, 0, -180, -349], "mean_distance_from_Y_to_its_8_nearest_O_Å": [2.277, 2.287, 2.297, 2.307, 2.318], "mean_distance_from_H_to_its_1_nearest_O_Å": [0.988, 0.986, 0.984, 0.982, 0.981]}, "charge_-2": {"change_in_formation_energy_meV": [335, 161, 0, -169, -337], "mean_distance_from_Y_to_its_8_nearest_O_Å": [2.288, 2.298, 2.308, 2.319, 2.333], "mean_distance_from_H_to_its_2_nearest_Si_Å": [1.623, 1.634, 1.646, 1.661, 1.695]}, "(+1/0)_above_the_valence_band_eV": [0.026, 0.025, 0.032, 0.04, 0.064]}, "uniaxial_stress_along_[1 0 0]_unless_another_is_named": {"strain_%": [-1.0, 0.0, 1.0], "stress_GPa": [-4.05, 0.0, 3.74], "volume_change_per_unit_strain": 0.66, "band_gap_eV": [7.277, 7.238, 7.197], "charge_+1": {"direction": ["[0 1 0]", null, "[1 0 0]"], "change_in_formation_energy_meV": [67, 0, -114], "the_same_at_the_conduction_band_meV": [106, 0, -155], "mean_distance_from_Y_to_its_7_nearest_O_Å": [2.26, 2.265, 2.273], "mean_distance_from_H_to_its_1_nearest_O_Å": [0.986, 0.985, 0.984]}, "charge_0": {"direction": ["[0 1 0]", null, "[1 0 0]"], "change_in_formation_energy_meV": [67, 0, -110], "mean_distance_from_Y_to_its_8_nearest_O_Å": [2.292, 2.297, 2.302], "mean_distance_from_H_to_its_1_nearest_O_Å": [0.985, 0.984, 0.983]}, "charge_-2": {"direction": ["[0 1 0]", null, "[1 0 0]"], "change_in_formation_energy_meV": [48, 0, -108], "mean_distance_from_Y_to_its_8_nearest_O_Å": [2.304, 2.308, 2.313], "mean_distance_from_H_to_its_2_nearest_Si_Å": [1.632, 1.646, 1.643]}, "(+1/0)_above_the_valence_band_eV": [0.032, 0.032, 0.036]}}, "run_times": ["HSE06 relaxation and search for lower states of the perfect supercell, in the DFT code (180 atoms): 38 s on one H200.", "HSE06 relaxation and search for lower states, in the DFT code, 3 runs (181 atoms): 43 to 56 s each on one H100.", "HSE06 relaxations and searches for lower states under strain of the perfect supercell, in the DFT code, 4 runs (180 atoms): 69 to 143 s each on one H200.", "HSE06 relaxations and searches for lower states under strain, in the DFT code, 3 runs (181 atoms): 297 to 413 s each on one H100.", "DD-r²SCAN relaxation and search for lower states of the perfect supercell, in the DFT code (180 atoms): 55 s on one H200.", "DD-r²SCAN relaxation and search for lower states, in the DFT code, 3 runs (181 atoms): 65 to 108 s each on one H100.", "r²SCAN relaxation and search for lower states of the perfect supercell, in the DFT code (180 atoms): 201 s on 16 vCPUs (AMD EPYC).", "r²SCAN relaxation and search for lower states, in the DFT code, 3 runs (181 atoms): 245 to 681 s each on 16 vCPUs (Intel Xeon 6975P-C, Intel Xeon Platinum 8488C).", "HSEsol relaxation and search for lower states of the perfect supercell, in the DFT code (180 atoms): 69 s on one H100.", "HSEsol relaxation and search for lower states, in the DFT code, 3 runs (181 atoms): 61 to 86 s each on one H100."]}